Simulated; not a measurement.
{"formula": "Sc10Ga3As3", "space_group": "P-62m", "property": "Bader charges", "method": {"name": "r²SCAN, with Bader's analysis of the density", "program": "our DFT code", "known_error": "In our tests on over 100 crystals, our DFT code's and VASP's mean charges of an element differed by 0.01 e in the median, and by about 0.3 e at most, in perchlorates, where our DFT code's match a calculation with all the electrons."}, "notes": ["Sites are numbered by element in the order of the structure's list, and are given only where an element's atoms differ by 0.05 e or more.", "A Bader charge is not an oxidation state: in a salt it's usually smaller, and in an alloy it also counts how the atoms share the space.", "Our own script averages the atoms' charges, and gives any maximum of the density on a bond between two like atoms of a non-metal or metalloid to those atoms.", "Electrons between the atoms, as in an electride, count as an atom's unless the density has a maximum there."], "caution": "The crystal's structure or ground state is in some doubt; see the notes after the results.", "values": {"mean_charges_e": {"Sc": 1.34, "Ga": -2.28, "As": -2.05}, "charges_of_unlike_sites_e": {"Sc1": 1.34, "Sc2": 1.26, "Sc3": 1.4}, "mean_basin_volumes_Å3": {"Sc": 13.4, "Ga": 30.9, "As": 30.4}, "electrons_outside_the_atoms_per_formula_unit": 0.41}, "structure": {"cell": {"a": 7.934, "c": 5.906}, "sites": [["Sc", "3f", 0.2398, 0, 0], ["Sc", "3g", 0.7595, 0, 0.5], ["Sc", "4h", "1/3", "2/3", 0.2465], ["Ga", "3f", 0.6062, 0, 0], ["As", "3g", 0.3926, 0, 0.5]], "relaxed_in": "r²SCAN", "starting_structure": "a guess, made by putting other elements into another crystal's structure, and relaxing or resizing it with learned potentials"}, "ground_state": {"method": "r²SCAN", "program": "our DFT code", "energy_above_hull_meV_per_atom": 0, "magnetic_order": "ferromagnetic", "kind_of_order_is_decided_in_this_method": false}, "notes_on_the_results": {"notes": ["The density has maxima away from the nuclei, whose 0.41 electrons per formula unit belong to no atom.", "The remaining notes are on the crystal's structure and ground state.", "The magnetic order is undecided, since the lowest states are too close to rank with confidence. DFT often gives a metal weak moments that the real one lacks, so this one's may not be real."]}, "run_times": {"this_property": ["Our DFT code, r²SCAN single point with Bader charges (16 atoms, 441 k-points, spin-polarised): 53 s on 16 vCPUs (AMD EPYC)."]}}